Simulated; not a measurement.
{"series": "added HX (6.0 per nm², or 1 for each (1×1) cell of the unreconstructed face), on bare wurtzite ZnO(10-10)", "what_changes": "the halogen X", "about": "These values are gathered from the members' own records, and the series may have further members that aren't given here. A pair of members is compared in the methods that have both. The methods disagree on it if two put it in opposite orders, each by more than any stated margin, and it's otherwise too close to tell if one is within that margin. Signs are counted likewise. A percentage is null where the mean size is within the margin. Agreement between methods doesn't show that they're right.", "quantities": [{"quantity": "the mean energy of HX(g) → HX(surface, split or whole), in eV", "methods_and_checks": ["r²SCAN+rVV10, on the lowest structures that a search on learned potentials and DFT's relaxations found. A mean or a change counts from the starting surface. RPBE, rev-vdW-DF2 and HSE06 are single points on the r²SCAN+rVV10 structures and lattice, and of those only rev-vdW-DF2 has dispersion. The cell keeps the untreated lattice, so a modified layer can be strained. Energies have no zero-point, thermal or spin–orbit terms, and none is a barrier. These values haven't been checked against measurements."], "members": [{"member": "F", "note": "Back bonds broken in the cell: 6. Added atoms that lie beneath a neighbour, other than H on N, O or a halogen: 0. Still whole: 0 of the 8 HF. New bonds among the surface's own atoms: 2 Zn–O. A structure with no broken back bond, and no added atom beneath a neighbour, is within 0.01 eV for each added atom, which is too near to rank. Formed, and still on the surface: 2 H₂O (2 bonded to an atom of the surface).", "r²SCAN+rVV10": -1.59, "RPBE": -1.11, "rev-vdW-DF2": -1.4, "HSE06": -1.39}, {"member": "Cl", "note": "The added atoms lie on the surface, and break none of its back bonds. Still whole: 0 of the 8 HCl.", "r²SCAN+rVV10": -2.04, "RPBE": -1.37, "rev-vdW-DF2": -1.81, "HSE06": -1.77}, {"member": "Br", "note": "Back bonds broken in the cell: 3. Added atoms that lie beneath a neighbour, other than H on N, O or a halogen: 0. Atoms other than H, N, O, S and halogens that lie over 1.2 Å from the starting places that they best match: 1 Zn (up to 4.5 Å; 1 lifted by over 1.5 Å, and at most 2.4). Still whole: 0 of the 8 HBr. New bonds among the surface's own atoms: 1 Zn–O.", "r²SCAN+rVV10": -2.19, "RPBE": -1.52, "rev-vdW-DF2": -1.97, "HSE06": -1.93}], "agreement": {"margin": 0.03, "all methods": {"on_each_member's_sign": {"agree": 3, "disagree": 0}, "on_each_pair's_order": {"agree": 3, "disagree": 0}}, "RPBE against r²SCAN+rVV10": {"on_each_member's_sign": {"agree": 3, "disagree": 0}, "on_each_pair's_order": {"agree": 3, "disagree": 0}, "mean_difference": 0.607, "mean_absolute_difference_as_percent_of_the_mean_size": 31.3, "mean_absolute_difference_in_changes_between_members_as_percent_of_their_mean_size": 31.7}, "rev-vdW-DF2 against r²SCAN+rVV10": {"on_each_member's_sign": {"agree": 3, "disagree": 0}, "on_each_pair's_order": {"agree": 3, "disagree": 0}, "mean_difference": 0.213, "mean_absolute_difference_as_percent_of_the_mean_size": 11.0, "mean_absolute_difference_in_changes_between_members_as_percent_of_their_mean_size": 6.7}, "HSE06 against r²SCAN+rVV10": {"on_each_member's_sign": {"agree": 3, "disagree": 0}, "on_each_pair's_order": {"agree": 3, "disagree": 0}, "mean_difference": 0.243, "mean_absolute_difference_as_percent_of_the_mean_size": 12.5, "mean_absolute_difference_in_changes_between_members_as_percent_of_their_mean_size": 11.7}}}, {"quantity": "the rise of the vacuum level over the slab's inside, in eV", "methods_and_checks": [{"for": ["F", "Br"], "about": "r²SCAN+rVV10, on the lowest structures that a search on learned potentials and DFT's relaxations found. A mean or a change counts from the starting surface. RPBE, rev-vdW-DF2 and HSE06 are single points on the r²SCAN+rVV10 structures and lattice, and of those only rev-vdW-DF2 has dispersion. The cell keeps the untreated lattice, so a modified layer can be strained. Energies have no zero-point, thermal or spin–orbit terms, and none is a barrier. These values haven't been checked against measurements. A rebuilt layer's shift of levels depends on the structure that its search ended in, which all the methods share. In 76 such layers a second search moved it by a mean 22% (0.24 eV) in r²SCAN+rVV10, and by up to 2 eV, with a change of sign. It moved 78 plain overlayers' shifts by a mean 4%, and seven of those by 0.05 to 0.5 eV."}, {"for": ["Cl"], "about": "r²SCAN+rVV10, on the lowest structures that a search on learned potentials and DFT's relaxations found. A mean or a change counts from the starting surface. RPBE, rev-vdW-DF2 and HSE06 are single points on the r²SCAN+rVV10 structures and lattice, and of those only rev-vdW-DF2 has dispersion. The cell keeps the untreated lattice, so a modified layer can be strained. Energies have no zero-point, thermal or spin–orbit terms, and none is a barrier. These values haven't been checked against measurements."}], "members": [{"member": "F", "r²SCAN+rVV10": 0.83, "RPBE": 0.85, "rev-vdW-DF2": 0.77, "HSE06": 0.96}, {"member": "Cl", "r²SCAN+rVV10": 1.41, "RPBE": 1.44, "rev-vdW-DF2": 1.28, "HSE06": 1.55}, {"member": "Br", "r²SCAN+rVV10": 1.51, "RPBE": 1.51, "rev-vdW-DF2": 1.33, "HSE06": 1.67}], "agreement": {"margin": 0.03, "all methods": {"on_each_member's_sign": {"agree": 3, "disagree": 0}, "on_each_pair's_order": {"agree": 3, "disagree": 0}}, "RPBE against r²SCAN+rVV10": {"on_each_member's_sign": {"agree": 3, "disagree": 0}, "on_each_pair's_order": {"agree": 3, "disagree": 0}, "mean_difference": 0.0167, "mean_absolute_difference_as_percent_of_the_mean_size": 1.3, "mean_absolute_difference_in_changes_between_members_as_percent_of_their_mean_size": 4.4}, "rev-vdW-DF2 against r²SCAN+rVV10": {"on_each_member's_sign": {"agree": 3, "disagree": 0}, "on_each_pair's_order": {"agree": 3, "disagree": 0}, "mean_difference": -0.123, "mean_absolute_difference_as_percent_of_the_mean_size": 9.9, "mean_absolute_difference_in_changes_between_members_as_percent_of_their_mean_size": 17.6}, "HSE06 against r²SCAN+rVV10": {"on_each_member's_sign": {"agree": 3, "disagree": 0}, "on_each_pair's_order": {"agree": 3, "disagree": 0}, "mean_difference": 0.143, "mean_absolute_difference_as_percent_of_the_mean_size": 11.5, "mean_absolute_difference_in_changes_between_members_as_percent_of_their_mean_size": 4.4}}}, {"quantity": "the energy to take off ZnX₂(g), in eV", "methods_and_checks": ["r²SCAN+rVV10. Each value is one local removal from the lowest structure that a search found, with ligands from within 5 Å. What stays behind was only relaxed, so a value is an upper bound, and can jump by several eV between members with the atom that was within reach and how well its hole heals. All the methods share those structures, so their agreement doesn't make such a jump a trend in etching. None has been checked against a measurement. RPBE, rev-vdW-DF2 and HSE06 are single points on the r²SCAN+rVV10 structures and lattice, and of those only rev-vdW-DF2 has dispersion. The cell keeps the untreated lattice, so a modified layer can be strained. Energies have no zero-point, thermal or spin–orbit terms, and none is a barrier."], "members": [{"member": "F", "note": "Bonds cut: 2 Zn–O and 3 Zn–F. It had 2 of its 2 ligands, but by the net change it left 1 of those behind, and took 1 from other atoms.", "r²SCAN+rVV10": 3.74, "RPBE": 2.09, "rev-vdW-DF2": 3.1, "HSE06": 3.0}, {"member": "Cl", "note": "Bonds cut: 2 Zn–Cl and 3 Zn–O. It had 2 of its 2 ligands already.", "r²SCAN+rVV10": 2.39, "RPBE": 0.5, "rev-vdW-DF2": 1.89, "HSE06": 1.36}, {"member": "Br", "note": "Bonds cut: 1 Zn–O and 1 Zn–Br. It had 2 of its 2 ligands already.", "r²SCAN+rVV10": 1.73, "RPBE": -0.12, "rev-vdW-DF2": 1.27, "HSE06": 0.76}], "agreement": {"margin": 0.03, "all methods": {"on_each_member's_sign": {"agree": 2, "disagree": 1}, "on_each_pair's_order": {"agree": 3, "disagree": 0}}, "RPBE against r²SCAN+rVV10": {"on_each_member's_sign": {"agree": 2, "disagree": 1}, "on_each_pair's_order": {"agree": 3, "disagree": 0}, "mean_difference": -1.8, "mean_absolute_difference_as_percent_of_the_mean_size": 68.6, "mean_absolute_difference_in_changes_between_members_as_percent_of_their_mean_size": 11.9}, "rev-vdW-DF2 against r²SCAN+rVV10": {"on_each_member's_sign": {"agree": 3, "disagree": 0}, "on_each_pair's_order": {"agree": 3, "disagree": 0}, "mean_difference": -0.533, "mean_absolute_difference_as_percent_of_the_mean_size": 20.4, "mean_absolute_difference_in_changes_between_members_as_percent_of_their_mean_size": 9.0}, "HSE06 against r²SCAN+rVV10": {"on_each_member's_sign": {"agree": 3, "disagree": 0}, "on_each_pair's_order": {"agree": 3, "disagree": 0}, "mean_difference": -0.913, "mean_absolute_difference_as_percent_of_the_mean_size": 34.9, "mean_absolute_difference_in_changes_between_members_as_percent_of_their_mean_size": 14.4}}}, {"quantity": "the energy to take off H₂O(g), in eV", "methods_and_checks": ["r²SCAN+rVV10. Each value is one local removal from the lowest structure that a search found, with ligands from within 5 Å. What stays behind was only relaxed, so a value is an upper bound, and can jump by several eV between members with the atom that was within reach and how well its hole heals. All the methods share those structures, so their agreement doesn't make such a jump a trend in etching. None has been checked against a measurement. RPBE, rev-vdW-DF2 and HSE06 are single points on the r²SCAN+rVV10 structures and lattice, and of those only rev-vdW-DF2 has dispersion. The cell keeps the untreated lattice, so a modified layer can be strained. Energies have no zero-point, thermal or spin–orbit terms, and none is a barrier."], "members": [{"member": "F", "note": "Bonds cut: 1 Zn–O. It had 2 of its 2 ligands already.", "r²SCAN+rVV10": 1.55, "RPBE": 0.95, "rev-vdW-DF2": 1.37, "HSE06": 1.28}, {"member": "Cl", "note": "Bonds cut: 1 O–H and 3 Zn–O. It had 1 of its 2 ligands, and took 1 from other atoms.", "r²SCAN+rVV10": 1.29, "RPBE": 0.66, "rev-vdW-DF2": 1.1, "HSE06": 0.99}, {"member": "Br", "note": "Bonds cut: 2 Zn–O and 1 O–H. It had 1 of its 2 ligands, and took 1 from other atoms.", "r²SCAN+rVV10": 1.28, "RPBE": 0.67, "rev-vdW-DF2": 1.15, "HSE06": 0.96}], "agreement": {"margin": 0.03, "all methods": {"on_each_member's_sign": {"agree": 3, "disagree": 0}, "on_each_pair's_order": {"agree": 2, "disagree": 0, "too_close_to_tell": 1}}, "RPBE against r²SCAN+rVV10": {"on_each_member's_sign": {"agree": 3, "disagree": 0}, "on_each_pair's_order": {"agree": 2, "disagree": 0, "too_close_to_tell": 1}, "mean_difference": -0.613, "mean_absolute_difference_as_percent_of_the_mean_size": 44.7, "mean_absolute_difference_in_changes_between_members_as_percent_of_their_mean_size": 11.1}, "rev-vdW-DF2 against r²SCAN+rVV10": {"on_each_member's_sign": {"agree": 3, "disagree": 0}, "on_each_pair's_order": {"agree": 2, "disagree": 0, "too_close_to_tell": 1}, "mean_difference": -0.167, "mean_absolute_difference_as_percent_of_the_mean_size": 12.1, "mean_absolute_difference_in_changes_between_members_as_percent_of_their_mean_size": 22.2}, "HSE06 against r²SCAN+rVV10": {"on_each_member's_sign": {"agree": 3, "disagree": 0}, "on_each_pair's_order": {"agree": 2, "disagree": 0, "too_close_to_tell": 1}, "mean_difference": -0.297, "mean_absolute_difference_as_percent_of_the_mean_size": 21.6, "mean_absolute_difference_in_changes_between_members_as_percent_of_their_mean_size": 18.5}}}]}